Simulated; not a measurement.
{"formula": "Ca5NbN5", "space_group": "Pbcm", "property": "Bader charges", "method": {"name": "r²SCAN, with Bader's analysis of the density", "program": "our DFT code", "known_error": "In our tests on over 100 crystals, our DFT code's and VASP's mean charges of an element differed by 0.01 e in the median, and by about 0.3 e at most, in perchlorates, where our DFT code's match a calculation with all the electrons."}, "notes": ["Sites are numbered by element in the order of the structure's list, and are given only where an element's atoms differ by 0.05 e or more.", "A Bader charge is not an oxidation state: in a salt it's usually smaller, and in an alloy it also counts how the atoms share the space.", "Our own script averages the atoms' charges, and gives any maximum of the density on a bond between two like atoms of a non-metal or metalloid to those atoms.", "The remaining notes are on the crystal's structure and ground state.", "The gap in r²SCAN is typically 20 to 30% too narrow, by our tests."], "values": {"mean_charges_e": {"Ca": 1.44, "Nb": 2.15, "N": -1.87}, "charges_of_unlike_sites_e": {"Ca1": 1.41, "Ca2": 1.46, "Ca3": 1.43, "Ca4": 1.45, "N1": -1.84, "N2": -2.06, "N3": -1.77, "N4": -1.84}, "mean_basin_volumes_Å3": {"Ca": 13.4, "Nb": 12.5, "N": 19.8}}, "structure": {"cell": {"a": 6.134, "b": 16.93, "c": 6.881}, "sites": [["Ca", "4c", 0.0284, 0.25, 0], ["Ca", "4d", 0.1757, 0.081, 0.25], ["Ca", "4d", 0.4964, 0.2356, 0.25], ["Ca", "8e", 0.3113, 0.58, 0.0057], ["Nb", "4d", 0.2586, 0.4068, 0.25], ["N", "4d", 0.0417, 0.9431, 0.25], ["N", "4d", 0.1521, 0.6761, 0.25], ["N", "4d", 0.4629, 0.4935, 0.25], ["N", "8e", 0.3419, 0.157, 0.5218]], "relaxed_in": "r²SCAN", "starting_structure": "a guess, made by putting other elements into another crystal's structure, and relaxing or resizing it with learned potentials"}, "ground_state": {"method": "r²SCAN", "program": "our DFT code", "energy_above_hull_meV_per_atom": 0, "magnetic_order": "none"}, "run_times": {"this_property": ["Our DFT code, r²SCAN single point with Bader charges (44 atoms, 60 k-points): 27 s on 16 vCPUs (Intel Xeon)."]}}